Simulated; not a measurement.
{"title": "Ordered monolayers of R–COOH (R = 11-aminoundecyl) on bare Cu(111)", "method": "Plane-wave PAW DFT in VASP 6.6.1, at 0 K with no vibrations. rev-vdW-DF2 relaxed the structures, and r²SCAN+rVV10, optB88-vdW and BEEF-vdW are single points on those. The three vdW-DFs use VASP's recommended PAW datasets at 500 eV, and r²SCAN+rVV10 harder ones at 600 eV. The single points have real-space projectors, a dipole correction and on a metal a finer mesh of k-points than the relaxations. Smearing is Gaussian, of 0.15 eV on a metal and otherwise 0.03, and energies are extrapolated to none. At each density, rigid molecules with extended chains were packed from random starts, the learned potential PET-MAD-S with D3 relaxed and varied the best of those, and DFT relaxed the lowest few. The free molecule is the lowest of up to four conformers, with its chain extended.", "known_errors": "This kind of calculation missed our marks against measured monolayers, each of which was compared at its measured density, or else at the one with the lowest energy per molecule. For 33 layers the change of work function was off by 0.5 to 0.6 eV (69 to 87%, by the functional), mostly too negative, which is about as poor as guessing one value. Only 8 of those were measured from a clean face, and there rev-vdW-DF2 was off by 0.4 eV (56%). The tilts of 22 were off by 23° (109%), mostly too large. The thicknesses of 13 were off by 18%, and the densities of 18 by 19%, both mostly too small. The energies are unchecked. A second, harder search of 55 random layers found a packing over 0.1 eV lower for 3 of them, by up to 0.3 eV (16%). It moved their changes of work function, which depend strongly on the packing, by about 0.14 eV (12%) on average, and by up to 1.6 eV. Finer k-points moved 16 layers' energies by at most 0.02 eV (0.3% on average). The layer is a perfect crystal with at most three molecules in its cell, on a flat face. So small a cell can space the heads unevenly, which overstates a layer's crowding. A real layer has disordered chains, domains and pinholes, and may rebuild the face, as thiolates do on Cu, Ag and Au by binding adatoms. The search started from the stated form of the head, with acidic protons free to move, so another form may be lower. No barrier to forming the layer, or to its falling apart, was calculated. The energies leave out the entropy that a gas loses on binding, and any solvent, so they don't by themselves say which density forms. ", "face": {"name": "bare Cu(111)", "made": "The slab was cut from the bulk crystal, with 4 atomic layers. The lowest 2 are held at the bulk's places. It keeps the lattice constants of r²SCAN+rVV10, and was relaxed again in each layer's own cell."}, "molecule": {"formula": "C₁₂H₂₅NO₂", "smiles": "OC(=O)CCCCCCCCCCCN", "R": "11-aminoundecyl"}, "equation": "R–COOH → RCOO* + ½ H₂", "notation": "* marks what is on the face, and a negative energy is downhill from the clean face and the gas. A tilt is from the face's normal, and the thickness runs from the clean face's highest atom to each molecule's highest, both other than H, and is averaged over the cell's molecules. The change of work function is that of the vacuum level over the face, against that under the slab.", "layers": [{"molecules_per_nm²": 5.21, "area_per_molecule_Å²": 19.2, "molecules_in_the_cell": 2, "k_points": "5×10", "energy_of_the_equation_per_molecule_eV": {"rev-vdW-DF2": -1.51, "r²SCAN+rVV10": -1.77, "optB88-vdW": -2.04, "BEEF-vdW": -0.97}, "energy_per_area_in_rev-vdW-DF2_eV_per_nm²": -7.9, "change_of_work_function_eV": {"rev-vdW-DF2": -0.66, "r²SCAN+rVV10": -0.73, "optB88-vdW": -0.56, "BEEF-vdW": -0.47}, "work_function_of_the_clean_slab_eV": {"rev-vdW-DF2": 5.07, "r²SCAN+rVV10": 4.95, "optB88-vdW": 5.09, "BEEF-vdW": 4.99}, "tilt_of_each_tail_degrees": [29, 30], "thickness_Å": 16.0, "gauche_bonds_within_the_cell's_tails": 0, "each_molecule's_bonds_to_the_face_Å": ["O–Cu 1.99, O–Cu 2.03", "O–Cu 1.97, O–Cu 2.03"], "packings_relaxed_with_the_potential": 80, "DFT's_other_packings_above_it_eV_per_molecule": [0.01, 0.04]}, {"molecules_per_nm²": 4.55, "area_per_molecule_Å²": 22.0, "molecules_in_the_cell": 1, "k_points": "8×9", "energy_of_the_equation_per_molecule_eV": {"rev-vdW-DF2": -1.59, "r²SCAN+rVV10": -1.8, "optB88-vdW": -2.11, "BEEF-vdW": -1.22}, "energy_per_area_in_rev-vdW-DF2_eV_per_nm²": -7.2, "change_of_work_function_eV": {"rev-vdW-DF2": -1.96, "r²SCAN+rVV10": -2.03, "optB88-vdW": -1.9, "BEEF-vdW": -1.74}, "work_function_of_the_clean_slab_eV": {"rev-vdW-DF2": 5.06, "r²SCAN+rVV10": 4.94, "optB88-vdW": 5.06, "BEEF-vdW": 4.98}, "tilt_of_each_tail_degrees": [38], "thickness_Å": 14.7, "gauche_bonds_within_the_cell's_tails": 0, "each_molecule's_bonds_to_the_face_Å": ["O–Cu 1.98, O–Cu 2.01"], "packings_relaxed_with_the_potential": 79, "DFT's_other_packings_above_it_eV_per_molecule": [0.02, 0.06]}, {"molecules_per_nm²": 3.64, "area_per_molecule_Å²": 27.4, "molecules_in_the_cell": 1, "k_points": "7×10", "energy_of_the_equation_per_molecule_eV": {"rev-vdW-DF2": -1.54, "r²SCAN+rVV10": -1.77, "optB88-vdW": -2.01, "BEEF-vdW": -1.23}, "energy_per_area_in_rev-vdW-DF2_eV_per_nm²": -5.6, "change_of_work_function_eV": {"rev-vdW-DF2": -1.55, "r²SCAN+rVV10": -1.6, "optB88-vdW": -1.49, "BEEF-vdW": -1.37}, "work_function_of_the_clean_slab_eV": {"rev-vdW-DF2": 5.07, "r²SCAN+rVV10": 4.95, "optB88-vdW": 5.08, "BEEF-vdW": 4.99}, "tilt_of_each_tail_degrees": [48], "thickness_Å": 12.6, "gauche_bonds_within_the_cell's_tails": 0, "each_molecule's_bonds_to_the_face_Å": ["O–Cu 1.99, O–Cu 1.99"], "packings_relaxed_with_the_potential": 71, "DFT's_other_packings_above_it_eV_per_molecule": [0.01, 0.03]}], "between_the_densities": {"molecules_per_nm²_with_the_lowest_energy_per_molecule": {"rev-vdW-DF2": 4.55, "r²SCAN+rVV10": 4.55, "optB88-vdW": 4.55, "BEEF-vdW": 3.64}, "one_density_is_within_0.05_eV_of_the_lowest_in_every_method": true, "energy_of_each_added_molecule_eV": {"from 3.64 to 4.55 per nm²": {"rev-vdW-DF2": -1.8, "r²SCAN+rVV10": -1.9, "optB88-vdW": -2.5, "BEEF-vdW": -1.1}, "from 4.55 to 5.21 per nm²": {"rev-vdW-DF2": -0.9, "r²SCAN+rVV10": -1.6, "optB88-vdW": -1.5, "BEEF-vdW": 0.8}}, "note": "An added molecule's energy is a small difference between two layers, which magnifies their errors several times."}, "structure_of_one_layer": {"molecules_per_nm²": 4.55, "cell_Å": [[-2.518, 4.36, 0.0], [-3.776, -2.18, 0.0], [0.0, 0.0, 42.0]], "atoms_Å": ["Cu -2.52 1.45 1.00 held", "Cu -1.26 0.73 3.06 held", "Cu 0.03 0.01 5.14", "Cu -5.03 1.50 7.33", "Cu -1.26 -0.73 1.00 held", "Cu -2.52 2.91 3.06 held", "Cu -1.27 2.21 5.18", "Cu -3.75 -0.70 7.15", "Cu -3.78 -0.73 1.00 held", "Cu -2.52 -1.45 3.06 held", "Cu -3.77 2.17 5.16", "Cu -2.49 1.45 7.27", "Cu -5.04 1.45 1.00 held", "Cu -3.78 0.73 3.06 held", "Cu -2.50 0.03 5.12", "Cu -1.23 -0.70 7.14", "O -2.62 1.24 9.23", "C -3.68 1.56 9.86", "O -4.82 1.75 9.32", "C -3.55 1.77 11.36", "C -2.50 0.88 12.02", "C -2.18 1.29 13.46", "C -1.14 0.38 14.11", "C -0.70 0.82 15.50", "C 0.32 -0.12 16.13", "C 0.82 0.33 17.51", "C 1.83 -0.63 18.12", "C 2.34 -0.20 19.50", "C 3.37 -1.16 20.09", "C 3.88 -0.73 21.45", "N 4.96 -1.63 21.90", "H -4.55 1.66 11.82", "H -3.27 2.83 11.47", "H -2.85 -0.17 12.00", "H -1.58 0.91 11.41", "H -1.81 2.33 13.46", "H -3.11 1.29 14.07", "H -1.54 -0.65 14.16", "H -0.25 0.32 13.45", "H -0.28 1.84 15.45", "H -1.59 0.89 16.17", "H 1.19 -0.22 15.45", "H -0.11 -1.14 16.21", "H 1.26 1.34 17.43", "H -0.05 0.43 18.19", "H 1.38 -1.64 18.20", "H 2.69 -0.74 17.44", "H 2.78 0.81 19.42", "H 1.48 -0.10 20.19", "H 4.23 -1.25 19.40", "H 2.92 -2.18 20.17", "H 4.29 0.29 21.39", "H 3.02 -0.69 22.16", "H 5.26 -1.39 22.85", "H 4.62 -2.60 21.93"]}, "run_times": ["rev-vdW-DF2 relaxation of a molecule in VASP, with the learned potential PET-MAD-S choosing the steps, 4 runs (40 atoms): 413 to 710 s each on 32 vCPUs (AMD EPYC).", "single points of a molecule in VASP, in rev-vdW-DF2, optB88-vdW, BEEF-vdW (40 atoms): 403 s on 32 vCPUs (AMD EPYC).", "single points of a molecule in VASP, in r²SCAN+rVV10 (40 atoms): 437 s on 32 vCPUs (AMD EPYC).", "rev-vdW-DF2 relaxation of a molecule in VASP, with the learned potential PET-MAD-S choosing the steps (2 atoms): 160 s on 8 vCPUs (AMD EPYC).", "single points of a molecule in VASP, in rev-vdW-DF2, optB88-vdW, BEEF-vdW (2 atoms): 206 s on 8 vCPUs (AMD EPYC).", "single points of a molecule in VASP, in r²SCAN+rVV10 (2 atoms): 183 s on 8 vCPUs (AMD EPYC).", "search over packings with the learned potential PET-MAD-S and D3 (106 atoms): 495 s on 32 vCPUs (Intel Xeon).", "rev-vdW-DF2 relaxation in VASP, with the learned potential PET-MAD-S choosing the steps, 9 runs (55 to 106 atoms): 1,211 to 2,755 s each on 32 vCPUs (AMD EPYC, Intel Xeon).", "rev-vdW-DF2 relaxation in VASP, with the learned potential PET-MAD-S choosing the steps, 7 runs (16 to 28 atoms): 490 to 1,316 s each on 16 vCPUs (AMD EPYC).", "single points in VASP, in rev-vdW-DF2, optB88-vdW, BEEF-vdW, 4 runs (55 to 106 atoms): 1,313 to 3,257 s each on 32 vCPUs (AMD EPYC).", "single points in VASP, in r²SCAN+rVV10, 6 runs (16 to 106 atoms): 890 to 4,591 s each on 32 vCPUs (AMD EPYC).", "single points in VASP, in rev-vdW-DF2, with spin, 3 runs (55 to 106 atoms): 567 to 1,291 s each on 32 vCPUs (AMD EPYC).", "single points in VASP, in rev-vdW-DF2, optB88-vdW, BEEF-vdW, 4 runs (16 to 28 atoms): 1,623 to 3,507 s each on 16 vCPUs (AMD EPYC, Intel Xeon).", "search over packings with the learned potential PET-MAD-S and D3, 2 runs (55 to 59 atoms): 398 to 440 s each on 16 vCPUs (AMD EPYC)."]}